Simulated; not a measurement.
{"series": "Single impacts of Cl at 25 eV on monoclinic HfO₂(-111), along the normal, aimed at point 1 of an evenly scattered sequence", "what_changes": "the surface's ending or coverage, and with it the atoms at the aim", "about": "These values are gathered from the members' own records, and the series may have further members that aren't given here. A pair of members is compared in the methods that have both. The methods disagree on it if two put it in opposite orders, each by more than any stated margin, and it's otherwise too close to tell if one is within that margin. Signs are counted likewise. A percentage is null where the mean size is within the margin. Agreement between methods doesn't show that they're right.", "quantities": [{"quantity": "the share of its energy that the projectile takes away, in %", "methods_and_checks": ["Each value is from one trajectory of a neutral atom into a slab at rest, by Born–Oppenheimer dynamics in VASP in the functional that is named. It hasn't been checked against measurements. The periodic cells are small, which can change what leaves and the damage. Such cells were tested against much larger ones with Ar, on a learned potential. Where either cell lost an atom off its top, both lost as many in about 70%. The counts of broken bonds differed by 28% of their mean. Bonds are judged by distance."], "members": [{"member": "bare monoclinic HfO₂(-111)", "note": "In r²SCAN: The Cl stays, and once relaxed lies 0.3 Å above the host's top, bonded to 3 Hf (2.57 to 2.88 Å). Nothing leaves within 243 fs. Once relaxed, atoms of the slab that have moved by over 1 Å: 2 O (the deepest began 1.2 Å beneath the host's top), of which 1 took a like atom's place. The furthest move is 2.70 Å. Bonds between its remaining atoms that are broken: 3 Hf–O. New ones: 2 Hf–O (2.21 to 2.22 Å).", "r²SCAN": 0.0}, {"member": "fluorinated monoclinic HfO₂(-111), with 18.3 F per nm²", "note": "In r²SCAN: The Cl is reflected, and keeps 0.67 eV (2.7% of its energy). Nothing else leaves within 410 fs. Once relaxed, atoms of the slab that have moved by over 1 Å: none. The furthest move is 0.68 Å. Bonds between its remaining atoms that are broken: 1 Hf–F. New ones: none. That is only a rearrangement, within 0.2 eV of the untouched slab's energy.", "r²SCAN": 2.7}]}, {"quantity": "the projectile's greatest depth beneath the top layer of Hf atoms, in Å", "methods_and_checks": ["Each value is from one trajectory of a neutral atom into a slab at rest, by Born–Oppenheimer dynamics in VASP in the functional that is named. It hasn't been checked against measurements. That layer's height is the one above which the slab at rest has about one such atom per 30 Å²."], "members": [{"member": "bare monoclinic HfO₂(-111)", "note": "Its highest Hf, which is bonded to 6 O, lies 0.3 Å above that layer, and its highest atom of any kind 1.2 Å.", "r²SCAN": -0.24}, {"member": "fluorinated monoclinic HfO₂(-111), with 18.3 F per nm²", "note": "Its highest Hf, which is bonded to 3 O and 5 F, lies 0.3 Å above that layer, and its highest atom of any kind 2.1 Å.", "r²SCAN": -0.52}]}, {"quantity": "the greatest kinetic energy of any of the slab's atoms, in eV", "methods_and_checks": ["Each value is from one trajectory of a neutral atom into a slab at rest, by Born–Oppenheimer dynamics in VASP in the functional that is named. It hasn't been checked against measurements."], "members": [{"member": "bare monoclinic HfO₂(-111)", "r²SCAN": 8.44}, {"member": "fluorinated monoclinic HfO₂(-111), with 18.3 F per nm²", "r²SCAN": 4.91}]}, {"quantity": "the potential energy at the step with the greatest force on the projectile, in eV", "methods_and_checks": ["Single points in VASP on structures from one r²SCAN trajectory for each member, counted from the slab at rest and the projectile far away. All the methods share those structures, and what an impact leaves is partly chance, so their agreement doesn't make a jump between members a trend. No such energy has been checked against a measurement."], "members": [{"member": "bare monoclinic HfO₂(-111)", "r²SCAN": 12.62, "r²SCAN+rVV10": 12.38, "PBEsol": 11.6, "RPBE": 13.47}, {"member": "fluorinated monoclinic HfO₂(-111), with 18.3 F per nm²", "r²SCAN": 12.75, "r²SCAN+rVV10": 12.48, "PBEsol": 11.61, "RPBE": 13.73}], "agreement": {"margin": 0.2, "all methods": {"on_each_member's_sign": {"agree": 2, "disagree": 0}, "on_each_pair's_order": {"agree": 0, "disagree": 0, "too_close_to_tell": 1}}, "r²SCAN+rVV10 against r²SCAN": {"on_each_member's_sign": {"agree": 2, "disagree": 0}, "on_each_pair's_order": {"agree": 0, "disagree": 0, "too_close_to_tell": 1}, "mean_difference": -0.255, "mean_absolute_difference_as_percent_of_the_mean_size": 2.0, "mean_absolute_difference_in_changes_between_members_as_percent_of_their_mean_size": null}, "PBEsol against r²SCAN": {"on_each_member's_sign": {"agree": 2, "disagree": 0}, "on_each_pair's_order": {"agree": 0, "disagree": 0, "too_close_to_tell": 1}, "mean_difference": -1.08, "mean_absolute_difference_as_percent_of_the_mean_size": 8.5, "mean_absolute_difference_in_changes_between_members_as_percent_of_their_mean_size": null}, "RPBE against r²SCAN": {"on_each_member's_sign": {"agree": 2, "disagree": 0}, "on_each_pair's_order": {"agree": 0, "disagree": 0, "too_close_to_tell": 1}, "mean_difference": 0.915, "mean_absolute_difference_as_percent_of_the_mean_size": 7.2, "mean_absolute_difference_in_changes_between_members_as_percent_of_their_mean_size": null}}}, {"quantity": "the lasting energy of the relaxed slab and of all that left it, in eV", "methods_and_checks": ["Single points in VASP on structures from one r²SCAN trajectory for each member, counted from the slab at rest and the projectile far away. All the methods share those structures, and what an impact leaves is partly chance, so their agreement doesn't make a jump between members a trend. No such energy has been checked against a measurement. The periodic cells are small, which can change what leaves and the damage. Such cells were tested against much larger ones with Ar, on a learned potential. Where either cell lost an atom off its top, both lost as many in about 70%. The counts of broken bonds differed by 28% of their mean. Bonds are judged by distance."], "members": [{"member": "bare monoclinic HfO₂(-111)", "r²SCAN": -0.08, "r²SCAN+rVV10": -0.21, "PBEsol": -0.23, "RPBE": 0.22}, {"member": "fluorinated monoclinic HfO₂(-111), with 18.3 F per nm²", "r²SCAN": -0.01, "r²SCAN+rVV10": 0.03, "PBEsol": 0.01, "RPBE": -0.2}], "agreement": {"margin": 0.3, "all methods": {"on_each_member's_sign": {"agree": 0, "disagree": 0, "too_close_to_tell": 2}, "on_each_pair's_order": {"agree": 0, "disagree": 0, "too_close_to_tell": 1}}, "r²SCAN+rVV10 against r²SCAN": {"on_each_member's_sign": {"agree": 0, "disagree": 0, "too_close_to_tell": 2}, "on_each_pair's_order": {"agree": 0, "disagree": 0, "too_close_to_tell": 1}, "mean_difference": -0.045, "mean_absolute_difference_as_percent_of_the_mean_size": null, "mean_absolute_difference_in_changes_between_members_as_percent_of_their_mean_size": null}, "PBEsol against r²SCAN": {"on_each_member's_sign": {"agree": 0, "disagree": 0, "too_close_to_tell": 2}, "on_each_pair's_order": {"agree": 0, "disagree": 0, "too_close_to_tell": 1}, "mean_difference": -0.065, "mean_absolute_difference_as_percent_of_the_mean_size": null, "mean_absolute_difference_in_changes_between_members_as_percent_of_their_mean_size": null}, "RPBE against r²SCAN": {"on_each_member's_sign": {"agree": 0, "disagree": 0, "too_close_to_tell": 2}, "on_each_pair's_order": {"agree": 0, "disagree": 0, "too_close_to_tell": 1}, "mean_difference": 0.055, "mean_absolute_difference_as_percent_of_the_mean_size": null, "mean_absolute_difference_in_changes_between_members_as_percent_of_their_mean_size": null}}}]}